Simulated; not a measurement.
{"formula": "Rb5AuO2S", "space_group": "P4/mmm", "property": "band gap", "method": {"name": "HSE06, without phonons or spin–orbit coupling, but for the values that name the coupling", "program": "dft", "known_error": "In our tests on 150 semiconductors to which it gave 1 to 4 eV, HSE06 missed the measured gap by 0.3 eV on average, and was up to about 1 eV too narrow in ionic ones."}, "notes": ["The change that spin–orbit coupling makes to the gap is from HSE06 made self-consistent with it.", "In our tests on 16 gaps under 4 eV, HSE06 with the coupling was 0.2 eV narrower than measured on average, and it can be 1 eV narrower in an ionic crystal."], "values": {"band_gap_eV": 2.47, "gap_type": "indirect", "valence_top_at": "Z", "conduction_bottom_at": "X", "least_direct_gap_eV": 2.56, "least_direct_gap_at": "X", "band_gap_with_spin_orbit_eV": 2.35, "least_direct_gap_with_spin_orbit_eV": 2.51}, "structure": {"cell": {"a": 5.468, "c": 9.296}, "sites": [["Rb", "1a", 0, 0, 0], ["Rb", "4i", 0, 0.5, 0.2477], ["Au", "1b", 0, 0, 0.5], ["O", "2g", 0, 0, 0.2854], ["S", "1c", 0.5, 0.5, 0]], "relaxed_in": "r²SCAN+rVV10", "starting_structure": "a guess, made by putting other elements into a structure that a learned potential had relaxed, and scaling its cell"}, "ground_state": {"method": "r²SCAN+rVV10", "program": "dft", "energy_above_hull_meV_per_atom": 20, "band_gap_eV": 1.35, "band_gap_with_spin_orbit_eV": 1.22, "magnetic_order": "none"}, "run_times": {"this_property": ["HSE06 single point with band energies, 2 runs (9 atoms): 10 s (18 k-points, bands at 1 k-point) and 22 s (75 k-points, bands at 3 k-points) on 16 vCPUs (Intel Xeon).", "HSE06+SOC single point with band energies (9 atoms, 18 k-points, bands at 1 k-point): 46 s on 16 vCPUs (Intel Xeon).", "Together these used 21 vCPU-minutes."]}}